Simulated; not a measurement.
{"series": "Local modes of Sc_Ga–H_i in wurtzite GaN, by charge", "what_changes": "the charge", "about": "These values are gathered from the members' own records, and the series may have further members that aren't given here. A pair of members is compared in the methods that have both. The methods disagree on it if two put it in opposite orders, each by more than any stated margin, and it's otherwise too close to tell if one is within that margin. Signs are counted likewise. A percentage is null where the mean size is within the margin. Agreement between methods doesn't show that they're right.", "quantities": [{"quantity": "the harmonic wavenumber of the highest local vibrational mode of the defect's light atoms and their neighbours, in cm⁻¹", "methods_and_checks": ["Plane-wave PAW DFT in VASP, by finite displacements, in cells of 64 to 224 sites. Each method relaxes the defect itself, on one fixed lattice. A mode counts as local only outside the host's phonon bands, so a defect with none may still vibrate faster than one whose mode lies in a gap between them. Another method's value is for the mode that is highest in r²SCAN, though it may not be that method's own highest. It's r²SCAN's value times their ratio, which may be from a smaller cell or fewer k-points. A small v is a vacancy. For modes of H, r²SCAN passed a check against 43 measured lines, mostly stretches, in Si, Ge, III–V and II–VI compounds and oxides. Taking the anharmonic fundamental where one is given, it was 3.3% off on average and 12% at worst, and its changes between defects in one host were 15% off, with the right sign in all 61 that were over 3%. Ten of those stretches have only a harmonic value, which was 5% too high on average. With the same anharmonic shifts, HSE06 was about 4% off (mostly too high), PBEsol 6% (mostly too low) and RPBE 3%."], "members": [{"member": "-1", "note": "In r²SCAN it lies 121% above the host's phonon bands. The light atom with the largest share is H (98%), which is nearest to Ga at 1.84 Å and Sc at 1.85 Å.", "r²SCAN": 1642.0, "HSE06": 1655.0, "PBEsol": 1582.0, "RPBE": 1600.0}, {"member": "+1", "note": "In r²SCAN it lies 350% above the host's phonon bands. The light atom with the largest share is H (94%), which is nearest to N at 1.02 Å.", "r²SCAN": 3340.0, "HSE06": 3372.0, "PBEsol": 3167.0, "RPBE": 3261.0}], "agreement": {"margin": 10.0, "all methods": {"on_each_member's_sign": {"agree": 2, "disagree": 0}, "on_each_pair's_order": {"agree": 1, "disagree": 0}}, "HSE06 against r²SCAN": {"on_each_member's_sign": {"agree": 2, "disagree": 0}, "on_each_pair's_order": {"agree": 1, "disagree": 0}, "mean_difference": 22.5, "mean_absolute_difference_as_percent_of_the_mean_size": 0.9, "mean_absolute_difference_in_changes_between_members_as_percent_of_their_mean_size": 1.1}, "PBEsol against r²SCAN": {"on_each_member's_sign": {"agree": 2, "disagree": 0}, "on_each_pair's_order": {"agree": 1, "disagree": 0}, "mean_difference": -116.0, "mean_absolute_difference_as_percent_of_the_mean_size": 4.7, "mean_absolute_difference_in_changes_between_members_as_percent_of_their_mean_size": 6.7}, "RPBE against r²SCAN": {"on_each_member's_sign": {"agree": 2, "disagree": 0}, "on_each_pair's_order": {"agree": 1, "disagree": 0}, "mean_difference": -60.5, "mean_absolute_difference_as_percent_of_the_mean_size": 2.4, "mean_absolute_difference_in_changes_between_members_as_percent_of_their_mean_size": 2.2}}}]}